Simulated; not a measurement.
{"material": "Pmmn Cu₃Al(100) on P6₃mc CdBr₂(0001) [4H polytype]", "family": "metals on semiconductors and insulators", "design": {"substrate": "CdBr2", "film": "Cu3Al", "fit": 1}, "method": "One abrupt interface between two stoichiometric slabs in vacuum, at 0 K, with the film strained to the substrate. Indices are on the axes of each space group's standard setting. Each crystal was relaxed beforehand in r²SCAN+rVV10 in VASP. The learned potential PET-MAD ranked its faces and endings, and with D3 chose the arrangement, and but for magnetic metals and some other magnets set the film's thinning and inner displacements and each slab's far face, which DFT holds as they are. r²SCAN+rVV10 in our DFT code (PAW, 480 eV, dipole correction) relaxed up to 6 Å on each side of the interface, and the same atoms of each slab alone, for up to three pairs of endings. The values are those of the pair with the highest work of separation less the cost of its two cuts, which is the potential's less what the bare slabs gain in DFT. Band edges are those of the unstrained bulk crystals in HSE06, plus any spin–orbit shift from r²SCAN in VASP, lined up by the atoms' potentials in each slab's middle, and followed to the interface along any field there.", "check_against_measurements": {"summary": "The barriers were compared with published measurements on 249 pairs, whatever face was measured and with a pair's two barriers related by its measured gap, and were 0.45 eV off for electrons and 0.53 for holes (root mean square), with the largest misses on wide gaps. Their differences between two substrates under one metal beat predicting none, though for electrons only narrowly without the gaps of over 5 eV, but those between two metals on one substrate didn't: they were 0.44 eV off against 0.38, though 70% of those measured at 0.2 eV or more had the right sign. The works were compared with those of 62 pairs, mostly from liquid drops on ceramics or glass and then raised by 28% (the median by which the solid metals' calculated surface energies exceed their liquids' measured surface tensions), and were 0.76 J/m² too high on average, most of all on nitrides, SiC and diamond, and their differences were worse than predicting none (1.04 against 0.54 J/m²). The dipole is unchecked. Where two metals' barriers were calculated to differ by 0.65 eV or more, the measured difference was typically a third of that, so a ranking of metals is the calculation's, and may not hold in real contacts. The 25 electron barriers that were calculated at 0.6 eV or less, with 1.5 eV or more for holes, were 0.5 eV too low on average. About a fifth of the library was added after this comparison: most of its magnets, ordered alloys and semimetals, every crystal of over 24 atoms, and those with Pr, Nd or a noble gas. Eleven electron barriers with those metals, seven of them Cr's, were then 0.77 eV off, or 0.43 without Cr on BN, which was 2.2 eV too low. Three more were stopped unfinished.", "properties": {"electron barrier": {"bar": "missed, with an error in a change of substrate of 0.63 eV, against a bar of 0.40 and 1.31 for predicting no change", "least_change_taken_as_resolved": "0.65 eV"}, "hole barrier": {"bar": "missed, with an error in a change of substrate of 0.80 eV, against a bar of 0.40 and 1.71 for predicting no change", "least_change_taken_as_resolved": "0.8 eV"}}, "failed": {"a barrier's change between two metals on one substrate": "an error of 0.44 eV, against a bar of 0.40 and 0.38 for predicting no change", "work of separation": "an error in a change of 1.04 J/m², against a bar of 0.45 and 0.54 for predicting no change"}}, "known_limit": "Against measurements of liquid metals on crystals with a gap, this method's works of separation did worse than predicting no change. They are those of ideal, clean faces, and can be many times the measured ones, above all on diamond, SiC and nitrides.", "warnings": ["Nothing tests how far the two crystals would react in time, or whether this interface could be grown. Other faces, endings or oxygen contents can give very different values."], "substrate": {"formula": "CdBr2", "space_group": "P6_3mc", "lattice_lengths_A": [3.99, 3.99, 12.612], "face": "(0001)", "cells_in_the_ending": 1, "outer_planes_before_relaxing": "Br, Cd at 1.6 Å", "on_the_relaxed_bare_face": "each element's outermost atom lies at a depth of 0.0 Å for Br and 1.6 Å for Cd", "hse06_gap_eV": 3.89, "r2scan_rvv10_gap_without_spin_orbit_coupling_eV": 3.42, "spin_orbit_coupling_included": true, "bare_ionisation_energy_eV": 7.82, "bare_electron_affinity_eV": 3.94}, "film": {"formula": "Cu3Al", "space_group": "Pmmn", "lattice_lengths_A": [4.175, 5.096, 4.498], "face": "(100)", "cells_in_the_ending": 1, "outer_planes_before_relaxing": "Cu₃Al, Cu₃Al at 2.1 Å", "on_the_relaxed_bare_face": "each element's outermost atom lies at a depth of 0.0 Å for Al and 0.1 Å for Cu", "note": "The lattice lengths are the unstrained crystal's, and the bare levels the strained film's.", "bare_work_function_eV": 4.9}, "fit": "4 cells of Cu₃Al(100) on 7 of CdBr₂(0001), with [01-2] along [5-4-10], in 96.5 Å² and 180 atoms; the film is strained by +3.6% and +1.6% in the plane and −1.2% along its normal", "values": {"electron_barrier_eV": 0.47, "hole_barrier_eV": 3.41, "work_of_separation_J_per_m2": 0.26, "shortest_distance_across_A": 3.14, "interface_dipole_eV": 0.49}, "standard_errors": {}, "definitions": {"electron_barrier_eV": "The substrate's conduction edge less the Fermi level.", "hole_barrier_eV": "The Fermi level less the substrate's valence edge.", "work_of_separation_J_per_m2": "The energy to part the interface into two relaxed slabs, with the film still strained.", "shortest_distance_across_A": "The shortest distance between an atom of the substrate and one of the film.", "interface_dipole_eV": "How far joining raises the film's levels against the substrate's, from where a common vacuum level puts them."}, "search": ["the learned potential PET-MAD, with D3's dispersion, relaxed 32 placings, and has a work of separation of 0.39 J/m² for this one", "CdBr₂ ends, before relaxing and in one cell of its face, in Br, Cd at 1.6 Å", "Cu₃Al ends, before relaxing and in one cell of its face, in Cu₃Al, Cu₃Al at 2.1 Å", "this CdBr₂ is the 4H polytype, with four planes of anions to a repeat"], "other_endings": [], "bonding": "shortest distance across 3.14 Å (Cu–Br, the film's atom first); contacts within 1.17 times their covalent radii and 0.7 Å of both atoms' shortest: none", "structure": {"cell_A": [[-1.995, 10.366, 0.0], [-7.98, -6.911, 0.0], [0.0, 0.0, 50.4]], "symbols": "Br Cd Br Br Cd Br Br Cd Br Br Cd Br Br Cd Br Br Cd Br Br Cd Br Br Cd Br Br Cd Br Br Cd Br Br Cd Br Br Cd Br Br Cd Br Br Cd Br Br Cd Br Br Cd Br Br Cd Br Br Cd Br Br Cd Br Br Cd Br Br Cd Br Br Cd Br Br Cd Br Br Cd Br Br Cd Br Br Cd Br Br Cd Br Br Cd Br Cu Cu Cu Al Cu Cu Cu Al Cu Cu Cu Al Cu Cu Cu Al Cu Cu Cu Al Cu Cu Cu Al Cu Cu Cu Al Cu Cu Cu Al Cu Cu Cu Al Cu Cu Cu Al Cu Cu Cu Al Cu Cu Cu Al Cu Cu Cu Al Cu Cu Cu Al Cu Cu Cu Al Cu Cu Cu Al Cu Cu Cu Al Cu Cu Cu Al Cu Cu Cu Al Cu Cu Cu Al Cu Cu Cu Al Cu Cu Cu Al Cu Cu Cu Al Cu Cu Cu Al", "substrate_atoms": 84, "positions_from_the_learned_potential_A": [[-5.98, -1.16, 7.59], [-3.99, -2.31, 9.15], [-5.98, -3.46, 10.71], [-3.99, -2.3, 13.85], [-5.98, -1.15, 15.42], [-5.98, -3.46, 16.99], [-5.98, -1.15, 20.16], [-3.99, -2.3, 21.73], [-5.98, -3.46, 23.3], [-4.01, -2.28, 26.41], [-5.98, -1.14, 27.98], [-5.94, -3.47, 29.58], [-7.98, 2.3, 7.59], [-5.98, 1.15, 9.15], [-7.98, -0.0, 10.71], [-5.98, 1.15, 13.85], [-7.98, 2.3, 15.42], [-7.98, 0.0, 16.99], [-7.98, 2.3, 20.16], [-5.98, 1.15, 21.73], [-7.98, 0.0, 23.3], [-5.97, 1.14, 26.4], [-7.96, 2.31, 27.87], [-8.01, 0.01, 29.53], [-3.99, 2.3, 7.59], [-1.99, 1.15, 9.15], [-3.99, -0.0, 10.71], [-2.0, 1.15, 13.85], [-3.99, 2.3, 15.42], [-3.99, 0.0, 16.99], [-3.99, 2.3, 20.16], [-2.0, 1.15, 21.73], [-3.99, 0.0, 23.3], [-1.97, 1.16, 26.4], [-3.98, 2.31, 27.9], [-3.99, 0.02, 29.54], [-5.98, 5.75, 7.59], [-3.99, 4.6, 9.15], [-5.98, 3.45, 10.71], [-3.99, 4.61, 13.85], [-5.98, 5.76, 15.42], [-5.98, 3.46, 16.99], [-5.98, 5.76, 20.16], [-3.99, 4.61, 21.73], [-5.98, 3.46, 23.3], [-3.97, 4.62, 26.38], [-5.96, 5.78, 27.9], [-5.95, 3.48, 29.49], [-7.98, -4.61, 7.59], [-7.98, 4.6, 9.15], [-2.0, 10.36, 10.71], [-7.98, 4.61, 13.85], [-7.98, -4.61, 15.42], [0.0, 0.0, 16.99], [-7.98, -4.61, 20.16], [-7.98, 4.61, 21.73], [0.0, 0.0, 23.3], [-7.98, 4.64, 26.39], [-7.96, -4.61, 27.97], [-9.91, 3.43, 29.51], [-1.99, 5.75, 7.59], [-7.98, -2.31, 9.15], [-2.0, 3.45, 10.71], [-7.98, -2.3, 13.85], [-2.0, 5.76, 15.42], [-2.0, 3.46, 16.99], [-2.0, 5.76, 20.16], [-7.98, -2.3, 21.73], [-2.0, 3.46, 23.3], [-7.95, -2.32, 26.43], [-1.98, 5.76, 27.9], [-2.01, 3.42, 29.53], [-1.99, -1.16, 7.59], [-1.99, 8.06, 9.15], [-3.99, 6.91, 10.71], [-2.0, 8.06, 13.85], [-2.0, -1.15, 15.42], [-3.99, 6.91, 16.99], [-2.0, -1.15, 20.16], [-2.0, 8.06, 21.73], [-3.99, 6.91, 23.3], [-1.98, 8.06, 26.36], [-1.98, -1.14, 27.89], [-3.94, 6.95, 29.49], [-1.32, 1.44, 42.73], [-6.8, 5.76, 42.73], [-7.29, -3.74, 42.73], [-8.8, 4.03, 42.81], [-5.81, -3.46, 40.69], [-7.31, 4.31, 40.7], [-7.79, -5.19, 40.7], [-8.3, -2.6, 40.71], [-1.32, 1.44, 38.66], [-6.8, 5.75, 38.66], [-7.31, -3.75, 38.66], [-8.8, 4.04, 38.66], [-5.81, -3.46, 36.62], [-7.31, 4.32, 36.62], [-7.8, -5.18, 36.61], [-8.3, -2.61, 36.61], [-1.32, 1.44, 34.6], [-6.82, 5.76, 34.58], [-7.29, -3.74, 34.58], [-8.81, 4.02, 34.57], [-5.81, -3.46, 32.46], [-7.32, 4.31, 32.56], [-7.82, -5.18, 32.57], [-8.3, -2.58, 32.56], [-4.81, 7.48, 42.73], [-8.3, 1.44, 42.73], [-2.8, 9.21, 42.73], [-2.31, 6.62, 42.81], [-9.3, 2.59, 40.69], [-8.81, -0.0, 40.7], [-3.3, 7.77, 40.7], [-1.82, -0.01, 40.71], [-4.81, 7.48, 38.66], [-8.3, 1.43, 38.66], [-2.82, 9.21, 38.66], [-2.31, 6.63, 38.66], [-9.3, 2.58, 36.62], [-8.81, -0.0, 36.62], [-3.31, 7.77, 36.62], [-1.82, -0.02, 36.61], [-4.8, 7.48, 34.59], [-8.3, 1.42, 34.57], [-2.82, 9.21, 34.57], [-2.31, 6.63, 34.55], [-9.3, 2.58, 32.53], [-8.81, -0.01, 32.49], [-3.32, 7.77, 32.52], [-1.84, 0.0, 32.55], [-7.8, -1.15, 42.73], [-3.31, -0.29, 42.73], [-5.8, 0.58, 42.73], [-5.31, -2.02, 42.81], [-4.31, 0.86, 40.69], [-3.82, -1.73, 40.7], [-6.3, -0.87, 40.7], [-6.81, 1.72, 40.71], [-7.8, -1.16, 38.66], [-3.31, -0.3, 38.66], [-5.81, 0.57, 38.66], [-5.31, -2.01, 38.66], [-4.31, 0.86, 36.62], [-3.82, -1.73, 36.61], [-6.3, -0.87, 36.61], [-6.81, 1.71, 36.61], [-7.81, -1.14, 34.6], [-3.33, -0.29, 34.58], [-5.8, 0.57, 34.58], [-5.31, -2.04, 34.56], [-4.32, 0.86, 32.5], [-3.81, -1.75, 32.57], [-6.31, -0.87, 32.57], [-6.8, 1.73, 32.55], [-6.3, 3.16, 42.73], [-1.82, 4.03, 42.73], [-4.3, 4.89, 42.73], [-3.81, 2.3, 42.81], [-2.82, 5.18, 40.69], [-2.32, 2.59, 40.7], [-4.8, 3.45, 40.7], [-5.31, 6.04, 40.71], [-6.31, 3.16, 38.66], [-1.81, 4.02, 38.66], [-4.31, 4.89, 38.66], [-3.81, 2.31, 38.66], [-2.82, 5.18, 36.61], [-2.32, 2.59, 36.62], [-4.8, 3.45, 36.62], [-5.31, 6.03, 36.61], [-6.3, 3.17, 34.6], [-1.82, 4.0, 34.58], [-4.32, 4.88, 34.58], [-3.81, 2.3, 34.54], [-2.82, 5.18, 32.57], [-2.32, 2.58, 32.5], [-4.82, 3.45, 32.52], [-5.33, 6.04, 32.55]], "relaxed_positions_A": [[-5.98, -1.16, 7.59], [-3.99, -2.31, 9.15], [-5.98, -3.46, 10.71], [-3.99, -2.3, 13.85], [-5.98, -1.15, 15.42], [-5.98, -3.46, 16.99], [-5.98, -1.15, 20.16], [-3.99, -2.3, 21.73], [-5.98, -3.46, 23.3], [-3.99, -2.29, 26.32], [-5.98, -1.15, 27.89], [-5.96, -3.46, 29.46], [-7.98, 2.3, 7.59], [-5.98, 1.15, 9.15], [-7.98, -0.0, 10.71], [-5.98, 1.15, 13.85], [-7.98, 2.3, 15.42], [-7.98, 0.0, 16.99], [-7.98, 2.3, 20.16], [-5.98, 1.15, 21.73], [-7.98, 0.0, 23.3], [-5.98, 1.15, 26.31], [-7.97, 2.31, 27.84], [-7.99, 0.01, 29.43], [-3.99, 2.3, 7.59], [-1.99, 1.15, 9.15], [-3.99, -0.0, 10.71], [-2.0, 1.15, 13.85], [-3.99, 2.3, 15.42], [-3.99, 0.0, 16.99], [-3.99, 2.3, 20.16], [-2.0, 1.15, 21.73], [-3.99, 0.0, 23.3], [-1.98, 1.16, 26.32], [-3.99, 2.3, 27.85], [-3.99, 0.01, 29.45], [-5.98, 5.75, 7.59], [-3.99, 4.6, 9.15], [-5.98, 3.45, 10.71], [-3.99, 4.61, 13.85], [-5.98, 5.76, 15.42], [-5.98, 3.46, 16.99], [-5.98, 5.76, 20.16], [-3.99, 4.61, 21.73], [-5.98, 3.46, 23.3], [-3.98, 4.61, 26.3], [-5.97, 5.77, 27.85], [-5.97, 3.48, 29.41], [-7.98, -4.61, 7.59], [-7.98, 4.6, 9.15], [-2.0, 10.36, 10.71], [-7.98, 4.61, 13.85], [-7.98, -4.61, 15.42], [0.0, 0.0, 16.99], [-7.98, -4.61, 20.16], [-7.98, 4.61, 21.73], [0.0, 0.0, 23.3], [-7.98, 4.62, 26.31], [-7.97, -4.6, 27.89], [-9.94, 3.45, 29.43], [-1.99, 5.75, 7.59], [-7.98, -2.31, 9.15], [-2.0, 3.45, 10.71], [-7.98, -2.3, 13.85], [-2.0, 5.76, 15.42], [-2.0, 3.46, 16.99], [-2.0, 5.76, 20.16], [-7.98, -2.3, 21.73], [-2.0, 3.46, 23.3], [-7.96, -2.31, 26.33], [-1.99, 5.76, 27.85], [-2.01, 3.45, 29.44], [-1.99, -1.16, 7.59], [-1.99, 8.06, 9.15], [-3.99, 6.91, 10.71], [-2.0, 8.06, 13.85], [-2.0, -1.15, 15.42], [-3.99, 6.91, 16.99], [-2.0, -1.15, 20.16], [-2.0, 8.06, 21.73], [-3.99, 6.91, 23.3], [-1.99, 8.07, 26.3], [-1.98, -1.13, 27.86], [-3.96, 6.93, 29.42], [-1.32, 1.43, 42.82], [-6.81, 5.75, 42.83], [-7.3, -3.75, 42.82], [-8.8, 4.02, 42.91], [-5.81, -3.46, 40.78], [-7.32, 4.31, 40.79], [-7.8, -5.2, 40.79], [-8.31, -2.61, 40.8], [-1.32, 1.43, 38.75], [-6.81, 5.74, 38.75], [-7.31, -3.76, 38.75], [-8.8, 4.03, 38.75], [-5.81, -3.46, 36.71], [-7.31, 4.33, 36.7], [-7.79, -5.17, 36.7], [-8.3, -2.59, 36.7], [-1.32, 1.44, 34.69], [-6.81, 5.75, 34.66], [-7.3, -3.75, 34.66], [-8.8, 4.02, 34.66], [-5.82, -3.48, 32.59], [-7.32, 4.3, 32.66], [-7.82, -5.2, 32.65], [-8.3, -2.59, 32.61], [-4.81, 7.48, 42.82], [-8.31, 1.43, 42.83], [-2.81, 9.21, 42.82], [-2.32, 6.61, 42.91], [-9.3, 2.58, 40.78], [-8.81, -0.01, 40.79], [-3.31, 7.76, 40.79], [-1.82, -0.02, 40.8], [-4.81, 7.48, 38.75], [-8.3, 1.42, 38.75], [-2.82, 9.2, 38.75], [-2.32, 6.62, 38.75], [-9.3, 2.59, 36.7], [-8.8, 0.01, 36.71], [-3.3, 7.79, 36.7], [-1.82, 0.0, 36.7], [-4.8, 7.48, 34.68], [-8.29, 1.42, 34.66], [-2.82, 9.21, 34.65], [-2.31, 6.63, 34.65], [-9.3, 2.56, 32.63], [-8.82, -0.02, 32.63], [-3.32, 7.76, 32.63], [-1.83, -0.01, 32.61], [-7.81, -1.16, 42.82], [-3.32, -0.3, 42.83], [-5.8, 0.57, 42.82], [-5.31, -2.03, 42.91], [-4.32, 0.85, 40.78], [-3.83, -1.74, 40.79], [-6.3, -0.88, 40.79], [-6.81, 1.71, 40.8], [-7.81, -1.16, 38.75], [-3.32, -0.31, 38.75], [-5.82, 0.56, 38.75], [-5.31, -2.02, 38.75], [-4.31, 0.87, 36.7], [-3.82, -1.71, 36.7], [-6.29, -0.86, 36.7], [-6.8, 1.73, 36.71], [-7.81, -1.15, 34.69], [-3.32, -0.3, 34.66], [-5.81, 0.57, 34.66], [-5.31, -2.03, 34.65], [-4.33, 0.84, 32.61], [-3.82, -1.75, 32.65], [-6.31, -0.88, 32.66], [-6.8, 1.72, 32.6], [-6.31, 3.16, 42.82], [-1.82, 4.02, 42.83], [-4.31, 4.89, 42.82], [-3.82, 2.29, 42.91], [-2.82, 5.17, 40.78], [-2.33, 2.58, 40.79], [-4.81, 3.44, 40.79], [-5.32, 6.03, 40.8], [-6.31, 3.16, 38.75], [-1.82, 4.01, 38.75], [-4.32, 4.88, 38.75], [-3.81, 2.3, 38.75], [-2.81, 5.18, 36.7], [-2.32, 2.6, 36.7], [-4.8, 3.46, 36.7], [-5.31, 6.05, 36.71], [-6.3, 3.17, 34.69], [-1.81, 4.01, 34.66], [-4.33, 4.89, 34.66], [-3.81, 2.3, 34.64], [-2.83, 5.16, 32.64], [-2.33, 2.57, 32.62], [-4.81, 3.44, 32.64], [-5.32, 6.03, 32.6]], "largest_force_eV_per_A": 0.022}, "run_times": ["structure search with the learned potential PET-MAD and D3 (180 atoms): 263 s on 16 vCPUs (AMD EPYC).", "r²SCAN+rVV10 potentials and edges of a bulk crystal in our DFT code (6 atoms): 5 s on 16 vCPUs (AMD EPYC).", "HSE06 band edges of a bulk crystal in our DFT code (6 atoms): 9 s on 16 vCPUs (AMD EPYC).", "r²SCAN+rVV10 relaxation of a slab in our DFT code, 3 runs (84 to 180 atoms): 43 to 611 s each on 16 vCPUs (AMD EPYC, Intel Xeon).", "r²SCAN+rVV10 single point of a slab in our DFT code (180 atoms): 280 s on 60 vCPUs (AMD EPYC).", "r²SCAN+rVV10 single point of a slab in our DFT code, 2 runs (84 to 96 atoms): 91 to 142 s each on 16 vCPUs (AMD EPYC)."]}